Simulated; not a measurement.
{"formula": "RaThSb2", "space_group": "R-3m", "property": "effective masses", "method": {"name": "r²SCAN+rVV10 without spin–orbit coupling or phonons, as the bare bands' conductivity masses, averaged over each edge's carriers at 300 K", "program": "The DFT code and BoltzTraP2 26.3.1", "known_error": "We have no test on the bands of thorium, whose masses depend strongly on the functional."}, "notes": ["A carrier's mass is the harmonic mean over directions.", "The distance to the next band is the least at one k-point, among the states within 0.1 eV of the edge.", "Spin–orbit coupling splits a degenerate valence top, and can make the holes' density-of-states mass lighter.", "In reality an actinide's 5f bands are much changed by spin–orbit coupling and by correlation, which are left out, so the figures for any edge that is made of them are only a rough guide.", "Coordinates of k are in the reciprocal axes of the conventional cell.", "The remaining notes are on the crystal's structure and ground state.", "Nearly all the compounds of Ra from which the hull is built are copies of like elements' compounds, so a missing competing phase is likelier than usual.", "With spin–orbit coupling a gap in r²SCAN+rVV10 is usually too narrow, so it needn't be nearer the real one than the gap without."], "caution": "The crystal's structure or ground state is in some doubt; see the notes after the results.", "structure": {"cell": {"a": 4.709, "c": 24.386}, "sites": [["Ra", "3a", 0, 0, 0], ["Th", "3b", 0, 0, 0.5], ["Sb", "6c", 0, 0, 0.2368]], "relaxed_in": "r²SCAN+rVV10", "starting_structure": "a guess, made by putting other elements into another crystal's structure, with its cell estimated from like compounds, by learned potentials and a fit to DFT's volumes"}, "values": {"electron_mass_mₑ": 0.27, "electron_masses_by_direction_mₑ": {"in the ab plane": 0.28, "along c": 0.25}, "electron_density_of_states_mass_mₑ": 0.76, "effective_density_of_conduction_states_at_300_K_per_cm3": 1.7e+19, "conduction_bottom_at": "zone-boundary point k = (0, 0.5, 1)", "distance_to_the_next_conduction_band_eV": 1.58, "hole_mass_mₑ": 0.46, "hole_masses_by_direction_mₑ": {"in the ab plane": 0.38, "along c": 0.81}, "hole_density_of_states_mass_mₑ": 0.79, "effective_density_of_valence_states_at_300_K_per_cm3": 1.8e+19, "valence_top_at": "Γ", "distance_to_the_next_valence_band_eV": 0.0}, "ground_state": {"method": "r²SCAN+rVV10", "program": "dft", "energy_above_hull_meV_per_atom": 0, "magnetic_order": "none"}, "notes_on_the_results": {"notes": ["Spin–orbit coupling, which is left out, takes much of HSE06's least direct gap, so the real masses may be far from these, and even several times lighter.", "Two bands meet at the valence top, to within 5 meV.", "The remaining notes are on the crystal's structure and ground state.", "In r²SCAN+rVV10, a gap as narrow as this crystal's is often half the real one, or less."]}, "run_times": {"this_property": ["r²SCAN+rVV10 single point with band energies, 2 runs (4 atoms, 196 k-points): 15 s (bands at 48 k-points) and 25 s (bands at 211 k-points) on 4 vCPUs (AMD EPYC).", "r²SCAN+rVV10 single point with band energies, 4 runs (4 atoms, 196 k-points): from 10 s (bands at 253 k-points) to 12 s (bands at 254 k-points) on 16 vCPUs (AMD EPYC), summing to 43 s.", "BoltzTraP2, band interpolation and Boltzmann transport (4 atoms, 4 bands, 726 irreducible k-points): 34 s on 4 vCPUs (AMD EPYC).", "Together these used 16 vCPU-minutes."]}}